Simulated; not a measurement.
{"formula": "Fr2NbBr5Cl", "space_group": "I4mm", "property": "effective masses", "method": {"name": "r²SCAN+rVV10 without spin–orbit coupling or phonons, as the bare bands' conductivity masses, averaged over each edge's carriers at 300 K", "program": "The DFT code and BoltzTraP2 26.3.1"}, "notes": ["A carrier's mass is the harmonic mean over directions.", "The distance to the next band is the least at one k-point, among the states within 0.1 eV of the edge.", "The masses are averaged over magnetic domains.", "Spin–orbit coupling on its heavy atoms can change the masses markedly.", "The moments are held in their order, which a real crystal may have lost at 300 K. Another order, even of nearly the same energy, can halve or double a heavy mass.", "The remaining notes are on the crystal's structure and ground state.", "Nearly all the compounds of Fr from which the hull is built are copies of like elements' compounds, so a missing competing phase is likelier than usual.", "Without a U, the gap in r²SCAN+rVV10 of a compound with moments on an open d shell can be several times too narrow.", "r²SCAN+rVV10 can choose the wrong magnetic order, or give one to a crystal that really has none."], "caution": "Some of these results are doubtful; see the notes after them.", "values": {"electron_mass_mₑ": 2.4, "electron_masses_by_direction_mₑ": {"in the ab plane": 3.0, "along c": 1.7}, "electron_density_of_states_mass_mₑ": 3.2, "effective_density_of_conduction_states_at_300_K_per_cm3": 1.4e+20, "distance_to_the_next_conduction_band_of_its_spin_eV": 0.04, "hole_mass_mₑ": 15, "hole_masses_by_direction_mₑ": {"in the ab plane": 16, "along c": 13}, "hole_density_of_states_mass_mₑ": 7.1, "effective_density_of_valence_states_at_300_K_per_cm3": 4.7e+20, "distance_to_the_next_valence_band_of_its_spin_eV": 1.57}, "structure": {"cell": {"a": 7.738, "c": 10.433}, "sites": [["Fr", "4b", 0, 0.5, 0], ["Nb", "2a", 0, 0, 0.2483], ["Br", "2a", 0, 0, 0.4934], ["Br", "8c", 0.2383, 0.2383, 0.25], ["Cl", "2a", 0, 0, 0.02]], "relaxed_in": "r²SCAN+rVV10", "starting_structure": "a guess, made by putting other elements into another crystal's structure, with its cell estimated from like compounds, by learned potentials and a fit to DFT's volumes"}, "ground_state": {"method": "r²SCAN+rVV10", "program": "dft", "energy_above_hull_meV_per_atom": 1, "magnetic_order": "antiferromagnetic"}, "notes_on_the_results": {"notes": ["The gap of these bands, 0.42 eV, is well under HSE06's, 1.51, so their edges may be other states than the real ones, or have other shapes.", "The magnetic cell is twice as large as the crystal's primitive cell. That folds the bands, so the next band can be the same one, brought from another wavevector."], "on_the_method": {"known_error": "We have no test on magnets or on bands as narrow as its holes', whose masses depend strongly on the functional, and whose real carriers often hop as small polarons."}}, "run_times": {"this_property": ["r²SCAN+rVV10 single point with band energies, 6 runs (18 atoms, 64 k-points, spin-polarised): from 54 s (bands at 1 k-point) to 14 min (bands at 320 k-points) on 16 vCPUs (Intel Xeon), summing to 37 min.", "BoltzTraP2, band interpolation and Boltzmann transport (18 atoms, 8 bands, 257 irreducible k-points): 3 s on 4 vCPUs (Intel Xeon).", "Together these used 9.9 vCPU-hours."]}}